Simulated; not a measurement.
{"formula": "Sr2ZrIrO6", "space_group": "P2_1/c", "property": "plasma frequency and Fermi velocity", "method": {"name": "r²SCAN", "program": "The DFT code and BoltzTraP2 26.3.1", "known_error": "In our tests on 28 metals, its plasma frequencies missed the measured ones by 13% in the median and were mostly too high, most of all in the magnets Fe and FeSn, at 1.7 and 2.6 times the measured."}, "notes": ["BoltzTraP2 interpolated the bands from 1612 irreducible k-points. The sums over the Fermi surface are at 300 K, without spin–orbit coupling. The plasma frequency is Drude's, unscreened. All electrons are taken to have one mean free path λ, which isn't calculated. Correlations that make electrons heavier are left out.", "These are the figures of the magnetic order that is given, and can change much with that order.", "The remaining notes are on the crystal's structure and ground state.", "Without a U, r²SCAN can turn an insulating oxide or halide with moments into a metal.", "The magnetic orders were compared without spin–orbit coupling, which is strong on Ir, and can change which is lowest.", "r²SCAN can give a metal moments that are too large, or that the real one lacks, and can choose the wrong order."], "structure": {"cell": {"a": 5.71, "b": 5.683, "c": 9.857, "beta": 125.31}, "sites": [["Sr", "4e", 0.2541, 0.0166, 0.751], ["Zr", "2a", 0, 0, 0], ["Ir", "2d", 0.5, 0, 0.5], ["O", "4e", 0.2026, 0.0052, 0.2547], ["O", "4e", 0.2588, 0.7226, 0.027], ["O", "4e", 0.3046, 0.2316, 0.0271]], "relaxed_in": "r²SCAN", "starting_structure": "a guess, made by putting other elements into another crystal's structure, and relaxing or resizing it with learned potentials"}, "values": {"plasma_frequency_eV": 1.91, "rms_fermi_velocity_1e5_m_per_s": 2.28, "resistivity_times_mean_free_path_1e-16_ohm_m2": 32.6, "lowest_plasma_frequency_eV": 1.86, "highest_plasma_frequency_eV": 1.98, "resistivity_times_mean_free_path_along_best_axis_1e-16_ohm_m2": 30.5, "resistivity_times_mean_free_path_along_worst_axis_1e-16_ohm_m2": 34.1, "spin_polarisation_of_current_percent": -100}, "ground_state": {"method": "r²SCAN", "program": "dft", "energy_above_hull_meV_per_atom": 0, "magnetic_order": "ferromagnetic"}, "notes_on_the_results": {"notes": ["The plasma frequency is 1.98 eV along b, 1.89 at 13° from [10−1] and 1.86 at 22° from [101], with a root mean square of 1.91.", "The resistivity times λ is 30.5 × 10⁻¹⁶ Ω m² along b, 33.5 at 3° from c and 34.1 at 3° from the normal to the bc plane, with a harmonic mean of 32.6.", "The mean plasma frequency is 0.01 eV for the majority spin and 1.91 eV for the minority spin, which add in squares. In these sums the two spins have 0.00 and 0.35 states per eV and atom. With one relaxation time, the current's spin polarisation is 100%, in favour of the minority spin.", "The remaining notes are on the crystal's structure and ground state.", "Spin–orbit coupling takes the ground state's largest spin moment from 0.46 to 0.23 μB."]}, "run_times": {"this_property": ["r²SCAN single point with band energies, 9 runs (20 atoms, 384 k-points, spin-polarised): from 52 s (bands at 84 k-points) to 1.7 min (bands at 320 k-points) on 16 vCPUs (AMD EPYC), summing to 12 min.", "BoltzTraP2, band interpolation and Boltzmann transport, 4 runs (20 atoms, 10 bands): from 3 s (84 irreducible k-points) to 12 s (1,612 irreducible k-points) on 4 vCPUs (Intel Xeon), summing to 22 s.", "Together these used 3.3 vCPU-hours."]}}